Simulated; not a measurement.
{"material": "Fd-3m ZnGa₂O₄(100) on P-1 Nb₂Se₉(001)", "family": "junctions of semiconductors and insulators", "design": {"substrate": "Nb2Se9", "film": "ZnGa2O4", "fit": 1}, "method": "One abrupt interface between two stoichiometric slabs in vacuum, at 0 K, with the film strained to the substrate. Indices are on the axes of each space group's standard setting. Each crystal was relaxed beforehand in r²SCAN+rVV10 in VASP. The learned potential PET-MAD ranked its faces and endings, and with D3 chose the arrangement, and but for magnetic metals and some other magnets set the film's thinning and inner displacements and each slab's far face, which DFT holds as they are. r²SCAN+rVV10 in our DFT code (PAW, 480 eV, dipole correction) relaxed up to 6 Å on each side of the interface, and the same atoms of each slab alone, for up to three pairs of endings. The values are those of the pair with the highest work of separation less the cost of its two cuts, which is the potential's less what the bare slabs gain in DFT. Band edges are those of the unstrained bulk crystals in HSE06, plus any spin–orbit shift from r²SCAN in VASP, lined up by the atoms' potentials in each slab's middle, and followed to the interface along any field there.", "check_against_measurements": {"summary": "The valence offsets were compared with published measurements on 103 pairs, whatever face was measured, and the conduction offsets on 40, many of them derived from measured gaps. They were 0.91 and 0.93 eV off (root mean square). Half of the valence offsets were within 0.38 eV, but 19 missed by over 1 eV, and the worst by 3.9 eV. Sorted afterwards, those with a face that is said to be made neutral by a partly filled plane, or with a warning of a field, did no better than predicting no change, and those with a gap of over 6 eV were about 1.2 eV off. The work and the dipole are unchecked. About a fifth of the library was added after this comparison: most of its magnets, ordered alloys and semimetals, every crystal of over 24 atoms, and those with Pr, Nd or a noble gas.", "properties": {"valence offset": {"bar": "missed, with a mean error in a change of 0.92 eV, against a bar of 0.35 and 1.76 for predicting no change", "least_change_taken_as_resolved": "0.95 eV"}, "conduction offset": {"bar": "missed, with a mean error in a change of 0.70 eV, against a bar of 0.35 and 1.42 for predicting no change", "least_change_taken_as_resolved": "0.95 eV"}}}, "known_limit": "Our DFT code often warns that a k-mesh, which is shifted off Γ, lacks the crystal's symmetry. For 107 bulk crystals with that warning, the HSE06 gaps were within 0.1 eV of VASP's. Its effect on the slabs is untested.", "warnings": ["Nothing tests how far the two crystals would react in time, or whether this interface could be grown. Other faces, endings or oxygen contents can give very different values."], "caution": "Some of these results are doubtful; see the notes after them.", "substrate": {"formula": "Nb2Se9", "space_group": "P-1", "lattice_lengths_A": [8.204, 8.385, 8.469], "face": "(001)", "cells_in_the_ending": 1, "outer_planes_before_relaxing": "Se₂, NbSe₂ at 2.3 Å (the cut goes through a plane of Se₄, and leaves it partly filled, with Se₂)", "on_the_relaxed_bare_face": "each element's outermost atom lies at a depth of 0.0 Å for Se and 1.1 Å for Nb", "hse06_gap_eV": 1.49, "r2scan_rvv10_gap_without_spin_orbit_coupling_eV": 0.92, "spin_orbit_coupling_included": true, "bare_ionisation_energy_eV": 5.97, "bare_electron_affinity_eV": 4.48}, "film": {"formula": "ZnGa2O4", "space_group": "Fd-3m", "lattice_lengths_A": [8.322, 8.322, 8.322], "face": "(100)", "cells_in_the_ending": 1, "outer_planes_before_relaxing": "GaO₂, Zn at 1.1 Å, Ga₂O₄ at 2.2 Å (the cut goes through a plane of Ga₂O₄, and leaves it partly filled, with GaO₂)", "on_the_relaxed_bare_face": "each element's outermost atom lies at a depth of 0.0 Å for O, 0.6 Å for Ga and 1.1 Å for Zn", "note": "The lattice lengths are the unstrained crystal's, and the bare levels the strained film's.", "hse06_gap_eV": 4.42, "r2scan_rvv10_gap_without_spin_orbit_coupling_eV": 3.2, "spin_orbit_coupling_included": true, "bare_ionisation_energy_eV": 9.69, "bare_electron_affinity_eV": 5.27}, "fit": "2 cells of ZnGa₂O₄(100) on 1 of Nb₂Se₉(001), with [010] along [100], in 68.7 Å² and 192 atoms; the film is strained by +1.9% and −2.6% in the plane and +0.5% along its normal", "values": {"valence_offset_eV": -3.5, "conduction_offset_eV": -0.57, "work_of_separation_J_per_m2": 0.74, "shortest_distance_across_A": 2.06, "interface_dipole_eV": 0.22, "alignment": "staggered (type II), with the lower conduction edge in ZnGa₂O₄ and the higher valence edge in Nb₂Se₉"}, "standard_errors": {"valence_offset_eV": 0.2, "conduction_offset_eV": 0.2, "interface_dipole_eV": 0.2}, "definitions": {"valence_offset_eV": "The film's valence edge less the substrate's.", "conduction_offset_eV": "The film's conduction edge less the substrate's.", "work_of_separation_J_per_m2": "The energy to part the interface into two relaxed slabs, with the film still strained.", "shortest_distance_across_A": "The shortest distance between an atom of the substrate and one of the film.", "interface_dipole_eV": "How far joining raises the film's levels against the substrate's, from where a common vacuum level puts them.", "standard_errors": "Rough allowances for tied endings, a field in a slab, charge in r²SCAN's bands or a semimetal's gap on the k-mesh. They aren't statistical, and leave out the method's own error."}, "search": ["the learned potential PET-MAD, with D3's dispersion, relaxed 32 placings of 2 pairs of endings, and has a work of separation of 0.97 J/m² for this one", "Nb₂Se₉ ends, before relaxing and in one cell of its face, in Se₂, NbSe₂ at 2.3 Å (the cut goes through a plane of Se₄, and leaves it partly filled, with Se₂)", "ZnGa₂O₄ ends, before relaxing and in one cell of its face, in GaO₂, Zn at 1.1 Å, Ga₂O₄ at 2.2 Å (the cut goes through a plane of Ga₂O₄, and leaves it partly filled, with GaO₂)"], "other_endings": ["in the same DFT with ZnGa₂O₄ ending in another arrangement of the same planes, which ranks 0.05 J/m² behind: valence offset −2.86 eV, conduction offset +0.07 eV, dipole +0.86 eV and work of separation 0.71 J/m², with a bare ionisation energy of 9.69 eV for ZnGa₂O₄ and O–Nb nearest across (its joined cell's furthest atom, of O, moved 2.78 Å; less sure, for next to no gap in the joined cell, states deep in a bare slab's gap, a rearranged joined cell, a rearranged bare slab and the start of a reaction or of mixing)"], "bonding": "shortest distance across 2.06 Å (O–Nb, the film's atom first); contacts within 1.17 times their covalent radii and 0.7 Å of both atoms' shortest: O–Nb 2.9 per nm² at 2.06–2.09 Å, Ga–Se 2.9 per nm² at 2.65–2.75 Å", "structure": {"cell_A": [[8.204, 0.0, 0.0], [-0.328, 8.379, 0.0], [0.0, 0.0, 60.48]], "symbols": "Se Se Se Se Nb Se Se Se Nb Se Se Se Se Nb Se Se Se Se Se Nb Se Se Se Se Nb Se Se Se Se Se Nb Se Se Se Se Nb Se Se Se Se Se Nb Se Se Se Se Nb Se Se Se Se Se Nb Se Se Se Se Nb Se Se Se Nb Se Se Se Se O O Ga Zn O O Ga Ga O O Zn O O Ga Ga O O Zn O O Ga Ga O O Zn O O Ga Ga O O Zn O O Ga Ga O O Zn O O Ga Ga O O Zn O O Ga Ga O O Zn O O Ga Ga O O Zn Ga O O O O Ga Zn O O Ga Ga O O Zn O O Ga Ga O O Zn O O Ga Ga O O Zn O O Ga Ga O O Zn O O Ga Ga O O Zn O O Ga Ga O O Zn O O Ga Ga O O Zn O O Ga Ga O O Zn Ga O O", "substrate_atoms": 66, "positions_from_the_learned_potential_A": [[4.67, 4.09, 6.77], [6.63, 2.85, 6.82], [1.27, 1.84, 8.85], [4.17, 0.46, 8.7], [5.07, 2.66, 8.82], [2.61, 3.65, 9.53], [7.26, 2.11, 10.1], [1.62, 7.34, 11.03], [2.87, 1.46, 11.01], [5.16, 2.91, 11.37], [0.77, 2.37, 12.3], [3.61, 7.69, 12.17], [7.1, 7.56, 12.94], [1.73, 0.14, 13.36], [2.81, 2.48, 13.48], [6.26, 0.4, 14.59], [1.56, 6.19, 14.78], [5.1, 5.22, 14.81], [7.13, 4.11, 14.9], [7.18, 6.67, 15.54], [0.46, 0.72, 15.67], [2.6, 8.11, 15.69], [2.4, 3.19, 17.08], [4.87, 2.21, 17.1], [6.03, 4.63, 17.23], [6.08, 7.2, 17.87], [-0.09, 6.08, 17.96], [3.45, 5.12, 17.99], [7.28, 2.52, 18.18], [2.61, 0.33, 19.35], [3.59, 2.77, 19.4], [6.09, 3.76, 19.82], [1.4, 3.68, 20.54], [4.57, 0.6, 20.56], [8.08, 0.53, 21.28], [2.38, 1.51, 21.7], [3.36, 3.96, 21.76], [6.89, 1.77, 22.92], [2.19, 7.55, 23.12], [5.73, 6.58, 23.14], [7.77, 5.47, 23.23], [7.82, 8.04, 23.88], [1.1, 2.08, 24.0], [3.57, 1.1, 24.02], [3.04, 4.55, 25.42], [5.51, 3.57, 25.44], [6.66, 5.99, 25.56], [7.04, 0.18, 26.2], [0.54, 7.45, 26.29], [4.09, 6.48, 26.32], [7.92, 3.88, 26.52], [3.1, 1.83, 27.96], [4.25, 4.22, 27.76], [6.77, 5.1, 28.17], [2.11, 5.23, 28.99], [5.2, 2.06, 28.93], [0.58, 2.27, 30.67], [3.21, 3.2, 30.24], [4.17, 5.66, 29.95], [8.01, 4.05, 31.97], [3.43, 1.09, 31.89], [1.22, 2.13, 33.3], [2.51, 4.28, 32.53], [4.73, 3.0, 32.39], [7.07, 1.1, 33.95], [0.29, 7.93, 33.96], [5.47, 5.1, 53.71], [6.37, 7.94, 53.7], [0.1, 0.03, 53.38], [5.62, 6.64, 52.62], [6.68, 1.65, 51.54], [0.46, 7.58, 51.61], [2.41, 7.74, 51.38], [4.83, 1.43, 51.33], [6.81, 5.5, 51.32], [4.39, 7.83, 51.4], [7.81, 0.43, 50.46], [4.7, 1.31, 49.39], [2.52, 7.83, 49.41], [4.5, 7.69, 49.37], [6.65, 5.63, 49.35], [4.66, 5.72, 49.27], [6.48, 7.62, 49.27], [5.74, 2.48, 48.24], [6.55, 5.73, 47.37], [4.59, 7.61, 47.37], [6.56, 7.72, 47.27], [4.59, 5.62, 47.27], [6.89, 1.32, 47.17], [0.32, 7.83, 47.17], [3.77, 0.38, 46.26], [4.51, 5.52, 45.27], [6.64, 7.82, 45.27], [0.4, 7.72, 45.18], [6.8, 1.43, 45.18], [4.83, 1.53, 45.08], [2.38, 7.62, 45.08], [5.57, 6.67, 44.1], [6.72, 1.54, 43.19], [0.49, 7.61, 43.19], [2.45, 7.72, 43.09], [4.75, 1.43, 43.09], [6.72, 5.51, 42.99], [4.42, 7.83, 42.99], [7.87, 0.38, 42.08], [4.67, 1.33, 41.09], [2.53, 7.82, 41.09], [4.5, 7.72, 41.0], [6.64, 5.62, 41.0], [4.67, 5.72, 40.9], [6.48, 7.62, 40.9], [5.78, 2.43, 39.96], [6.54, 5.74, 39.0], [4.6, 7.6, 39.0], [6.56, 7.71, 38.87], [4.59, 5.63, 38.94], [6.84, 1.31, 38.73], [0.31, 7.78, 38.74], [3.78, 0.4, 38.05], [4.51, 5.52, 36.9], [6.6, 7.76, 36.82], [0.37, 7.68, 36.67], [6.76, 1.37, 36.67], [4.78, 1.54, 36.61], [2.37, 7.67, 36.69], [5.52, 6.62, 35.46], [7.67, 4.55, 35.3], [6.45, 5.37, 34.4], [4.22, 7.51, 34.45], [1.53, 0.91, 53.71], [2.44, 3.75, 53.7], [4.04, 4.22, 53.38], [1.68, 2.45, 52.62], [2.41, 5.84, 51.54], [4.73, 3.39, 51.61], [6.67, 3.55, 51.38], [0.56, 5.62, 51.33], [2.87, 1.31, 51.32], [0.45, 3.64, 51.4], [3.54, 4.62, 50.46], [0.43, 5.5, 49.39], [6.79, 3.64, 49.41], [0.56, 3.5, 49.37], [2.71, 1.44, 49.35], [0.72, 1.53, 49.27], [2.54, 3.43, 49.27], [1.48, 6.67, 48.24], [2.61, 1.54, 47.37], [0.65, 3.42, 47.37], [2.62, 3.53, 47.27], [0.65, 1.43, 47.27], [2.62, 5.51, 47.17], [4.58, 3.64, 47.17], [7.7, 4.57, 46.26], [0.57, 1.33, 45.27], [2.7, 3.63, 45.27], [4.67, 3.53, 45.18], [2.54, 5.62, 45.18], [0.56, 5.72, 45.08], [6.64, 3.43, 45.08], [1.63, 2.48, 44.1], [2.45, 5.73, 43.19], [4.75, 3.42, 43.19], [6.72, 3.53, 43.09], [0.48, 5.62, 43.09], [2.79, 1.32, 42.99], [0.48, 3.64, 42.99], [3.6, 4.57, 42.08], [0.41, 5.52, 41.09], [6.8, 3.63, 41.09], [0.57, 3.53, 41.0], [2.7, 1.43, 41.0], [0.73, 1.53, 40.9], [2.54, 3.43, 40.9], [1.43, 6.71, 39.96], [2.59, 1.56, 38.99], [0.68, 3.39, 38.99], [2.64, 3.55, 38.98], [0.61, 1.38, 38.93], [2.61, 5.55, 38.84], [4.62, 3.63, 38.85], [7.73, 4.59, 38.06], [0.51, 1.26, 36.94], [2.81, 3.74, 36.98], [4.76, 3.55, 36.94], [2.56, 5.72, 36.92], [0.58, 5.65, 36.61], [6.68, 3.43, 36.67], [1.69, 2.49, 36.18], [3.72, 0.4, 35.26], [2.69, 1.77, 34.7], [0.76, 3.43, 34.78]], "relaxed_positions_A": [[4.67, 4.09, 6.77], [6.63, 2.85, 6.82], [1.27, 1.84, 8.85], [4.17, 0.46, 8.7], [5.07, 2.66, 8.82], [2.61, 3.65, 9.53], [7.26, 2.11, 10.1], [1.62, 7.34, 11.03], [2.87, 1.46, 11.01], [5.16, 2.91, 11.37], [0.77, 2.37, 12.3], [3.61, 7.69, 12.17], [7.1, 7.56, 12.94], [1.73, 0.14, 13.36], [2.81, 2.48, 13.48], [6.26, 0.4, 14.59], [1.56, 6.19, 14.78], [5.1, 5.22, 14.81], [7.13, 4.11, 14.9], [7.18, 6.67, 15.54], [0.46, 0.72, 15.67], [2.6, 8.11, 15.69], [2.4, 3.19, 17.08], [4.87, 2.21, 17.1], [6.03, 4.63, 17.23], [6.08, 7.2, 17.87], [-0.09, 6.08, 17.96], [3.45, 5.12, 17.99], [7.28, 2.52, 18.18], [2.61, 0.33, 19.35], [3.59, 2.77, 19.4], [6.09, 3.76, 19.82], [1.4, 3.68, 20.54], [4.57, 0.6, 20.56], [8.08, 0.53, 21.28], [2.38, 1.51, 21.7], [3.36, 3.96, 21.76], [6.89, 1.77, 22.92], [2.19, 7.55, 23.12], [5.73, 6.58, 23.14], [7.77, 5.47, 23.23], [7.82, 8.04, 23.88], [1.1, 2.08, 24.0], [3.57, 1.1, 24.02], [3.04, 4.55, 25.42], [5.51, 3.57, 25.44], [6.66, 5.99, 25.56], [7.04, 0.18, 26.2], [0.54, 7.45, 26.29], [4.09, 6.48, 26.32], [7.92, 3.88, 26.52], [3.12, 1.82, 27.96], [4.23, 4.21, 27.75], [6.76, 5.13, 28.16], [2.09, 5.22, 28.96], [5.2, 2.06, 28.96], [0.6, 2.2, 30.63], [3.21, 3.2, 30.24], [4.15, 5.63, 29.95], [7.94, 3.94, 31.93], [3.43, 1.08, 31.88], [1.2, 2.09, 33.24], [2.44, 4.29, 32.54], [4.7, 3.05, 32.42], [7.04, 1.04, 33.9], [0.26, 7.85, 33.97], [5.45, 5.08, 53.71], [6.36, 7.92, 53.71], [0.08, 0.01, 53.39], [5.6, 6.61, 52.62], [6.66, 1.63, 51.55], [0.44, 7.55, 51.62], [2.39, 7.71, 51.38], [4.81, 1.4, 51.33], [6.79, 5.48, 51.33], [4.37, 7.81, 51.41], [7.79, 0.41, 50.46], [4.68, 1.29, 49.4], [2.51, 7.8, 49.42], [4.48, 7.67, 49.37], [6.63, 5.61, 49.36], [4.65, 5.69, 49.28], [6.46, 7.6, 49.28], [5.73, 2.46, 48.25], [6.54, 5.71, 47.38], [4.57, 7.58, 47.38], [6.54, 7.69, 47.28], [4.57, 5.6, 47.28], [6.87, 1.3, 47.17], [0.3, 7.8, 47.17], [3.75, 0.36, 46.27], [4.49, 5.5, 45.28], [6.62, 7.79, 45.28], [0.39, 7.69, 45.19], [6.79, 1.41, 45.19], [4.81, 1.51, 45.09], [2.36, 7.59, 45.09], [5.55, 6.65, 44.11], [6.7, 1.52, 43.2], [0.47, 7.58, 43.2], [2.44, 7.69, 43.1], [4.73, 1.41, 43.1], [6.71, 5.49, 42.99], [4.4, 7.8, 42.99], [7.85, 0.36, 42.09], [4.66, 1.31, 41.1], [2.52, 7.79, 41.1], [4.49, 7.69, 41.0], [6.62, 5.6, 41.01], [4.65, 5.7, 40.91], [6.46, 7.59, 40.91], [5.76, 2.41, 39.93], [6.53, 5.71, 39.02], [4.58, 7.58, 39.02], [6.54, 7.69, 38.84], [4.58, 5.61, 38.92], [6.83, 1.29, 38.74], [0.29, 7.76, 38.75], [3.76, 0.38, 38.02], [4.48, 5.5, 36.92], [6.58, 7.74, 36.84], [0.35, 7.67, 36.61], [6.75, 1.35, 36.62], [4.75, 1.52, 36.61], [2.35, 7.65, 36.7], [5.5, 6.6, 35.46], [7.64, 4.52, 35.29], [6.38, 5.31, 34.43], [4.19, 7.46, 34.47], [1.51, 0.89, 53.71], [2.42, 3.73, 53.71], [4.02, 4.2, 53.39], [1.67, 2.43, 52.62], [2.4, 5.82, 51.55], [4.71, 3.37, 51.62], [6.66, 3.52, 51.38], [0.54, 5.59, 51.33], [2.85, 1.29, 51.33], [0.43, 3.62, 51.41], [3.53, 4.6, 50.46], [0.41, 5.48, 49.4], [6.77, 3.62, 49.42], [0.54, 3.48, 49.37], [2.7, 1.42, 49.36], [0.71, 1.5, 49.28], [2.52, 3.41, 49.28], [1.46, 6.65, 48.25], [2.6, 1.52, 47.38], [0.64, 3.39, 47.38], [2.6, 3.5, 47.28], [0.63, 1.41, 47.28], [2.61, 5.49, 47.17], [4.57, 3.61, 47.17], [7.69, 4.55, 46.27], [0.55, 1.31, 45.28], [2.68, 3.6, 45.28], [4.65, 3.5, 45.19], [2.52, 5.6, 45.19], [0.55, 5.7, 45.09], [6.62, 3.4, 45.09], [1.62, 2.46, 44.11], [2.43, 5.71, 43.2], [4.74, 3.39, 43.2], [6.7, 3.5, 43.1], [0.47, 5.6, 43.1], [2.77, 1.3, 42.99], [0.46, 3.61, 42.99], [3.59, 4.55, 42.09], [0.39, 5.5, 41.1], [6.78, 3.6, 41.1], [0.55, 3.5, 41.0], [2.68, 1.41, 41.01], [0.71, 1.51, 40.91], [2.52, 3.4, 40.91], [1.41, 6.69, 39.94], [2.58, 1.53, 39.02], [0.66, 3.37, 39.02], [2.62, 3.53, 38.96], [0.59, 1.36, 38.91], [2.6, 5.53, 38.85], [4.6, 3.61, 38.85], [7.71, 4.56, 38.04], [0.5, 1.26, 36.96], [2.77, 3.71, 37.0], [4.73, 3.52, 36.92], [2.52, 5.7, 36.92], [0.55, 5.63, 36.62], [6.66, 3.41, 36.69], [1.66, 2.48, 36.13], [3.69, 0.39, 35.23], [2.67, 1.75, 34.68], [0.71, 3.4, 34.76]], "largest_force_eV_per_A": 0.035}, "notes_on_the_results": {"warnings": ["The slab of Nb₂Se₉ carries a field, by which its levels are put 0.38 eV lower at the interface than in its middle. The values are less sure for that.", "Alone, the slab of Nb₂Se₉ has states deep in its gap, as a face that isn't fully reconstructed does. Its bare levels, the dipole and the work may therefore be far from a real surface's, and so may the line-up where the crystals hardly bond.", "ZnGa₂O₄'s bare levels, and so the dipole, are those of its partly filled plane, and may be far from a real surface's. So may the line-up, where the crystals hardly bond.", "In r²SCAN's narrower gaps the two crystals' bands overlap, so charge that passes between them may make the offsets too small.", "The joined cell has rearranged, moving an atom of Nb in Nb₂Se₉ by 1.6 Å and an atom of Ga in ZnGa₂O₄ by 1.6 Å, and another search could end elsewhere.", "Alone, the slab of Nb₂Se₉ has rearranged, moving an atom of Se by 3.9 Å. Its bare levels are that slab's, and the work is measured against it.", "Alone, the slab of ZnGa₂O₄ has rearranged, moving an atom of O by 1.7 Å. Its bare levels are that slab's, and the work is measured against it."]}, "run_times": ["structure search with the learned potential PET-MAD and D3 (192 atoms): 844 s on 16 vCPUs (AMD EPYC).", "r²SCAN+rVV10 potentials and edges of a bulk crystal in our DFT code, 2 runs (14 to 22 atoms): 4 to 24 s each on 16 vCPUs (AMD EPYC).", "HSE06 band edges of a bulk crystal in our DFT code (22 atoms): 25 s on 60 vCPUs (AMD EPYC).", "HSE06 band edges of a bulk crystal in our DFT code (14 atoms): 18 s on 16 vCPUs (Intel Xeon).", "r²SCAN+rVV10 relaxation of a slab in our DFT code, 5 runs (66 to 192 atoms): 84 to 2,192 s each on 16 vCPUs (Intel Xeon).", "r²SCAN+rVV10 single point of a slab in our DFT code, 2 runs (192 atoms): 357 to 389 s each on 60 vCPUs (Intel Xeon).", "r²SCAN+rVV10 single point of a slab in our DFT code, 3 runs (66 to 126 atoms): 121 to 238 s each on 16 vCPUs (Intel Xeon)."]}